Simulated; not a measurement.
{"formula": "CaLa2Se4", "space_group": "P2/m", "property": "orbital make-up of the electronic states", "method": {"name": "r²SCAN+rVV10, with Löwdin's projections of the states", "program": "our DFT code", "known_error": "In our tests on 61 crystals, our DFT code and VASP agreed within 0.05 eV on a centre and 1 point on a share nine times in ten, but another choice of orbitals often changes a share by 10 to 60% of itself, and typically moves a centre by 0.1 eV, or by 0.3 for an early metal's d and 0.7 for a metal's p."}, "notes": ["Our DFT code projects the states on free atoms' orbitals, made orthogonal by Löwdin's method, and our own script averages over energy, so counts and shares are approximate.", "A shell's centre is the mean energy of the middle 80% of its filled states, over all its element's atoms, and its marks are the means around their 10% and 90% points. Its count includes its share of the bonds, so a formally empty shell has one too.", "Energies are from the valence-band top, and states are counted down to −12 eV, or −17 for La 5d and Se 4p. A shell may have gaps between its marks, so its centre is a mean and needn't be a level. Weight in a distant band can pull a mark far out, and the centre too.", "The shares of the highest filled and the lowest empty state are means over any states that are degenerate with them. Those within 0.3 eV can differ, since a flatter band nearby can outweigh that state.", "The rest of the states lies in shells that aren't named, such as most elements' outer s, or in no orbital, as between the atoms. Most metals' empty p shells aren't projected on, so their neighbours' counts and shares take in part of that weight.", "The empty d shell of Ca is projected on for the shares, and not for the counts.", "The d shells of Ca and La are wide enough to take in part of the neighbours' states, so their weight in the filled states can be too high.", "The f shell of La is empty in the free atom, so its count is mixed in from other states, and its weight in the filled states depends much on the projection.", "r²SCAN puts the empty f levels of La too low, so their share of the lowest empty states can be too high.", "These states are calculated without spin–orbit coupling, which would split Se 4p.", "The remaining notes are on the crystal's structure and ground state.", "The gap in r²SCAN+rVV10 is typically 20 to 30% too narrow, by our tests."], "caution": "The crystal's structure or ground state is in some doubt; see the notes after the results.", "values": {"filled_shells": {"La 5d": {"electrons_per_atom": 1.8, "centre_eV": null, "lower_mark_eV": null, "upper_mark_eV": -1.0}, "La 4f": {"electrons_per_atom": 0.2, "centre_eV": -1.0, "lower_mark_eV": -3.7, "upper_mark_eV": -0.2}, "Se 4p": {"electrons_per_atom": 4.8, "centre_eV": -1.54, "lower_mark_eV": -2.6, "upper_mark_eV": -0.5}}, "shares_within_0.3_eV_of_the_valence_band_top_percent": {"Se 4p": 88, "La 4f": 5, "La 5d": 3, "Ca 3d": 2, "the rest": 2}, "shares_within_0.3_eV_of_the_conduction_band_bottom_percent": {"La 5d": 65, "Ca 3d": 23, "Se 4p": 5, "La 4f": 3, "the rest": 4}, "shares_of_the_highest_filled_state_percent": {"Se 4p": 89, "La 4f": 8, "Ca 3d": 1, "the rest": 2}, "shares_of_the_lowest_empty_state_percent": {"La 5d": 67, "Ca 3d": 25, "Se 4p": 4, "the rest": 4}}, "structure": {"cell": {"a": 7.447, "b": 4.351, "c": 7.155, "beta": 108.93}, "sites": [["Ca", "1a", 0, 0, 0], ["La", "1f", 0, 0.5, 0.5], ["La", "1g", 0.5, 0, 0.5], ["Se", "2m", 0.24, 0, 0.7409], ["Se", "2n", 0.2513, 0.5, 0.2452]], "relaxed_in": "r²SCAN+rVV10", "starting_structure": "a guess, made by putting other elements into a structure that a learned potential had relaxed, and scaling its cell"}, "ground_state": {"method": "r²SCAN+rVV10", "program": "our DFT code", "energy_above_hull_meV_per_atom": 125, "magnetic_order": "none"}, "notes_on_the_results": {"notes": ["Part of La 5d lies far down, among the s bands, which pull its lower mark down to −10.7 eV, and can pull its centre too, which comes out at −2.63 eV, so neither is given as a value.", "The remaining notes are on the crystal's structure and ground state.", "Another structure of this formula, one built by analogy with a form of SrLa₂Se₄, in space group I-42d, lies 119 meV per atom below the crystal."]}, "run_times": {"this_property": ["Our DFT code, r²SCAN+rVV10 single point with density of states, 2 runs (7 atoms, 96 k-points, 832-point k-mesh for the density of states): 25 to 27 s each on 16 vCPUs (AMD EPYC).", "Of these, the runs added for the analysis of the shells (methods run: r²SCAN+rVV10) used 7.2 vCPU-minutes.", "Of these, the runs added for the analysis of the band edges (methods run: r²SCAN+rVV10) used 6.7 vCPU-minutes.", "A calculation may also rest on runs that weren't added for it."]}}